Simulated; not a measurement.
{"formula": "Nb2O3", "space_group": "R-3", "property": "infrared spectrum", "method": {"name": "r²SCAN, from the harmonic vibrations at Γ and the Born charges", "program": "dft", "known_error": "In our tests of r²SCAN on 200 measured infrared and Raman lines of 41 crystals, half of the frequencies were within 1.6% and nine in ten within 7%, soft ones worst, but no intensity was compared with a measurement."}, "notes": ["By symmetry, the optical modes are 10Ag + 10Eg, seen in Raman spectra alone; and 9Au + 9Eu, seen in infrared spectra alone.", "Only a few kinds of bond are examined in naming a mode's motion, so it may also stretch others.", "The lines are at their harmonic, transverse frequencies. Stability away from Γ wasn't calculated. Intensities are areas, averaged over directions and for a mole of the formula as it's written. A relative one has the largest as 100, and is null where symmetry forbids the line. Brackets give the direction of the field that is absorbed. Only the main shares of the kinetic energy are given."], "caution": "Some of these results are doubtful; see the notes after them.", "values": {"infrared_active_lines": 18, "strongest_line_cm-1": null}, "structure": {"cell": {"a": 8.07, "c": 14.524}, "sites": [["Nb", "6c", 0, 0, 0.2218], ["Nb", "18f", 0.0204, 0.2087, 0.4225], ["O", "18f", 0.0228, 0.202, 0.6757], ["O", "18f", 0.0814, 0.2402, 0.1636]], "relaxed_in": "r²SCAN", "starting_structure": "a guess, made by putting other elements into another crystal's structure, and relaxing or resizing it with learned potentials"}, "ground_state": {"method": "r²SCAN", "program": "dft", "energy_above_hull_meV_per_atom": 0, "magnetic_order": "none"}, "notes_on_the_results": {"notes": ["In r²SCAN the gap is only 0.25 eV, under the 0.3 eV that we ask of an infrared spectrum. So the spectrum's numbers are only as calculated, and none but the number of lines counts as a value.", "The Born charges, as means over directions and each element's atoms, are 4.17 for Nb and −2.78 for O. A line's dipole needn't follow from the mean Born charges, since their principal values run from 1.21 to 8.82 for Nb and from −7.56 to −0.18 for O.", "The remaining notes are on the crystal's structure and ground state.", "In r²SCAN, a gap as narrow as this crystal's is often half the real one, or less."]}, "run_times": {"this_property": ["r²SCAN DFPT Γ-point phonons, permittivity and Born charges with their ground state (20 atoms, 162 k-points, further k-points of its own for the field's response): 2.0 min on 16 vCPUs (AMD EPYC)."]}}